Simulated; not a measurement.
{"reaction": "Ti(N(CH3)2)4 + SiH2Cl2 → TiH(N(CH3)2)3 + SiHCl2N(CH3)2", "what": "Exchange of ligands in the gas: N(CH3)2 on Ti changes places with H on the Si of SiH2Cl2.", "about": "One reaction of two uncharged molecules in the gas. The first is a precursor for atomic layer or chemical vapour deposition, a fragment of one or the product of its earlier exchanges, and the other a co-reactant, etchant, by-product or radical that it may meet. Such reactions run where doses overlap, and are only analogues of those on a surface. The reaction was listed by rule, so the same pair may react faster in another way, and its molecules may never have been made. Each is taken as a monomer, though some, such as BH3 and many of Al's, dimerise. Formulas show which atoms are joined, and no multiple bonds.", "method": {"program": "PySCF 2.15.1, in Gaussian basis sets with density fitting. Elements beyond Kr have scalar-relativistic core potentials, and lighter ones no relativity.", "search": "The learned potential OrbMol-v2 searched each molecule's shapes, conformers and spins. It sought the path from random guesses with the bonds half made, and by drawing the free molecules together, and followed each saddle down on both sides. Isomers of one complex are taken to interconvert freely.", "structures": "The lowest few forms of each molecule and the lowest path's saddles were relaxed in ωB97X-D3(BJ), in def2-TZVP with def2-SVP on C and H. So were that path's intermediates, and the reactants' complex and the deepest one where the potential binds them by over 34 kJ/mol, in one whole spin. That functional also gave the harmonic vibrations (by finite differences), the dipoles, the Mayer bond orders and the Hirshfeld charges, whose free atoms are spherical, spin-restricted Hartree–Fock ones.", "energies": "Single points on those structures in def2-TZVPD, with no counterpoise correction. ωB97M-V is the main method, and each molecule has the spin that is lowest in it. Open shells are unrestricted, and so is a singlet saddle, pair's complex or molecule with a partly filled d shell, where ωB97X-D3(BJ) finds that lower. Those states were tested for stability only in that functional, from which the others start. The d⁰ molecules of Cr, Ru and Os were tested too, unless a doubt says otherwise, but are taken as open shells only where all four functionals prefer that by 8 kJ/mol or more, since exact exchange favours it. Other singlet molecules are restricted and untested. r²SCAN has no exact exchange, and usually puts barriers too low. Spin–orbit coupling is left out, but for the levels of free O, OH and halogen atoms, which are from separate first-order PBE0 runs in our DFT code.", "thermal_terms": "Ideal gases at 1 bar, of rigid rotors with unscaled harmonic vibrations, each in one conformer. The entropy of modes under about 100 cm⁻¹ is damped by Grimme's formula. All the methods share these terms.", "rates": "Transition-state theory from the free reactants over each saddle, with Eckart's tunnelling. That is in series with their meeting, as hard spheres 5 Å across, and with the products' parting, by detailed balance with such a meeting (or for a single product, with its falling apart at kT/h). They're forward rates, in the limit of high pressure, with any complex in a steady state. An error of 10 kJ/mol changes one eightfold at 300 °C. The shared entropies' error can be tenfold too, and isn't in the spread."}, "known_errors": ["Against measurements on small molecules, ωB97M-V missed three of our five marks. Its reaction enthalpies are off by 7 kJ/mol on average (8%) in 27 cases with no transition metal, which passed, and by 20 (24%) in 14 with one, which missed. Its 16 rates of abstraction are off threefold on average, which passed. Its 12 other rates are off twentyfold, and their changes between like cases by 106%, which missed. The worst are its only two of transition metals: Ti(NMe2)4 with NH3 is ten million times too slow, for no known reason, and Fe(CO)4 with H2, which changes spin, 20,000 times too fast. Its 20 activation energies are off by 7 kJ/mol (42%), which missed. In that order CCSD(T), which lacks that Ti case, is off by 6%, 16%, elevenfold, eightfold and 21%. Four more cases have no calculated rate. Nearly all the rates are of silanes and germanes, and none is of Mo, W, Ru, Rh or Ir, nor of an exchange between centres, a silylation, an addition to an oxo or a transfer of O.", "In 47 random cases with a rate, most of them small, a separate search from other random starts gave one over ten times higher in 1 (2%), by 300,000 times, and over ten times lower in 2.", "DFT refines only the potential's lowest saddle for a stage, unless that fails. "], "molecules": {"Ti(N(CH3)2)4": {"spin": "singlet", "reacting_bonds": ["Ti–N 1.90 Å, order 0.96"], "dipole_D": 0.0, "symmetry_number": 2}, "SiH2Cl2": {"spin": "singlet", "reacting_bonds": ["Si–H 1.47 Å, order 0.94"], "charges_e": ["Si +0.35"], "dipole_D": 1.23, "symmetry_number": 2}, "TiH(N(CH3)2)3": {"spin": "singlet", "reacting_bonds": ["Ti–H 1.73 Å, order 0.92"], "dipole_D": 1.98, "symmetry_number": 3}, "SiHCl2N(CH3)2": {"spin": "singlet", "reacting_bonds": ["Si–N 1.69 Å, order 1.24"], "charges_e": ["Si +0.37"], "dipole_D": 2.58, "symmetry_number": 1}}, "reaction_enthalpy_at_298_K_kJ_mol": {"ωB97M-V": 12.6, "PW6B95-D3(BJ)": 18.5, "PBE0-D3(BJ)": 21.7, "r²SCAN-D4": 25.2, "range": "12.6 kJ/mol, 65% of their mean size", "signs": "agree"}, "of_which_zero_point_kJ_mol": 1.1, "reaction_entropy_at_298_K_J_mol_K": 9.2, "ωB97M-V_reaction_free_energy_at_1_bar_kJ_mol": {"100 °C": 8.7, "200 °C": 7.0, "300 °C": 5.2, "400 °C": 3.3}, "paths": [{"whole_spin": "singlet", "tries": 287, "path": "The lowest found. A lower one may exist.", "stages": [{"imaginary_mode_cm-1": "55i", "enthalpy_over_the_free_reactants_at_298_K_kJ_mol": {"ωB97M-V": -5.0, "PW6B95-D3(BJ)": -14.3, "PBE0-D3(BJ)": -12.4, "r²SCAN-D4": -5.9, "range": "9.3 kJ/mol, 99% of their mean size", "signs": "agree"}, "of_which_zero_point_kJ_mol": 16.5, "entropy_at_298_K_J_mol_K": -223.5, "parting": ["Ti–N 2.13 Å, order 0.50", "Si–H 1.56 Å, order 0.64"], "forming": ["Ti–H 1.99 Å, order 0.27", "Si–N 1.87 Å, order 0.74"], "other_bonds_between_the_two": ["Ti–Si 2.90 Å, order 0.14"], "charge_on_the_first_reactants_atoms_e": 0.27, "structure_Å": "Ti 0.00 0.00 0.00; C 1.88 -1.65 1.67; H 2.91 -1.91 1.35; H 1.94 -0.70 2.23; H 1.56 -2.44 2.38; N 0.99 -1.54 0.54; C 0.94 -2.77 -0.23; H 0.29 -2.66 -1.11; H 1.95 -3.06 -0.59; H 0.56 -3.62 0.38; C -0.82 0.08 -2.95; H -0.81 -0.82 -3.60; H -0.59 0.96 -3.60; H -1.83 0.22 -2.55; N 0.15 -0.04 -1.88; C 1.50 -0.23 -2.37; H 1.60 -1.16 -2.97; H 2.22 -0.30 -1.54; H 1.81 0.62 -3.02; C 0.94 1.77 2.11; H 0.55 0.92 2.69; H 0.37 2.67 2.39; H 2.00 1.92 2.41; N 0.84 1.51 0.68; C 1.36 2.61 -0.12; H 0.81 3.54 0.10; H 1.23 2.39 -1.19; H 2.43 2.77 0.09; C -2.22 -1.56 0.41; H -2.12 -1.39 -0.68; H -1.64 -2.45 0.69; H -3.29 -1.75 0.60; N -1.74 -0.38 1.16; C -1.72 -0.66 2.59; H -2.71 -1.00 2.94; H -1.46 0.25 3.15; H -0.97 -1.44 2.82; Cl -4.23 0.77 -0.60; Si -2.57 1.20 0.60; H -1.60 1.03 -0.60; H -3.26 1.36 1.91; Cl -2.07 3.27 0.56"}, {"saddle_between": "an intermediate with both the old and the new bonds and the products' complex, by descents in DFT", "imaginary_mode_cm-1": "37i", "enthalpy_over_the_free_reactants_at_298_K_kJ_mol": {"ωB97M-V": 15.4, "PW6B95-D3(BJ)": 20.8, "PBE0-D3(BJ)": 26.0, "r²SCAN-D4": 31.4, "range": "16.0 kJ/mol, 68% of their mean size", "signs": "agree"}, "of_which_zero_point_kJ_mol": 8.1, "entropy_at_298_K_J_mol_K": -215.5, "parting": ["Ti–N 2.60 Å, order 0.15", "Si–H 3.14 Å, order 0.00"], "forming": ["Ti–H 1.72 Å, order 0.96", "Si–N 1.73 Å, order 1.04"], "charge_on_the_first_reactants_atoms_e": 0.07, "structure_Å": "Ti 0.00 0.00 0.00; C 2.33 -2.25 -0.30; H 2.51 -1.50 -1.08; H 1.55 -2.95 -0.65; H 3.26 -2.82 -0.12; N 1.87 -1.56 0.92; C 2.95 -0.76 1.52; H 3.40 -0.14 0.73; H 2.54 -0.11 2.30; H 3.74 -1.40 1.95; C 1.20 1.02 -2.40; H 2.12 0.87 -2.99; H 0.45 0.30 -2.77; H 0.81 2.03 -2.62; N 1.43 0.83 -0.98; C 2.24 1.88 -0.40; H 2.20 1.85 0.70; H 1.90 2.89 -0.72; H 3.31 1.79 -0.69; C -1.98 -1.96 0.13; H -1.92 -3.03 0.41; H -2.00 -1.38 1.07; H -2.94 -1.80 -0.39; N -0.85 -1.55 -0.68; C -0.78 -2.22 -1.96; H -1.69 -2.03 -2.57; H -0.69 -3.31 -1.84; H 0.09 -1.87 -2.53; C -1.15 2.61 0.17; H -1.14 3.35 -0.66; H -0.19 2.68 0.70; H -1.93 2.92 0.89; N -1.38 1.26 -0.32; C -2.66 1.13 -0.97; H -3.51 1.27 -0.26; H -2.76 0.14 -1.43; H -2.78 1.88 -1.77; Cl 2.48 -4.18 2.44; Si 1.13 -2.69 2.01; H -0.07 0.19 1.70; H -0.04 -3.33 1.42; Cl 0.67 -1.82 3.79"}], "lowest_complexes_found": [{"what": "the reactants' complex", "enthalpy_over_the_free_reactants_at_298_K_kJ_mol": {"ωB97M-V": -64.1, "PW6B95-D3(BJ)": -68.1, "PBE0-D3(BJ)": -61.0, "r²SCAN-D4": -57.1, "range": "11.0 kJ/mol, 18% of their mean size", "signs": "agree"}, "entropy_at_298_K_J_mol_K": -208.1, "parting": ["Ti–N 2.23 Å, order 0.38", "Si–H 1.47 Å, order 0.95"], "forming": ["Ti–H 3.84 Å, order 0.00", "Si–N 1.81 Å, order 0.84"], "other_bonds_between_the_two": ["Ti–Cl 2.48 Å, order 0.71"], "charge_on_the_first_reactants_atoms_e": 0.21}, {"what": "an intermediate with both the old and the new bonds", "enthalpy_over_the_free_reactants_at_298_K_kJ_mol": {"ωB97M-V": -12.6, "PW6B95-D3(BJ)": -19.3, "PBE0-D3(BJ)": -18.5, "r²SCAN-D4": -10.9, "range": "8.4 kJ/mol, 55% of their mean size", "signs": "agree"}, "entropy_at_298_K_J_mol_K": -205.9, "parting": ["Ti–N 2.15 Å, order 0.47", "Si–H 1.61 Å, order 0.57"], "forming": ["Ti–H 1.91 Å, order 0.34", "Si–N 1.82 Å, order 0.82"], "other_bonds_between_the_two": ["Ti–Si 2.88 Å, order 0.19"], "charge_on_the_first_reactants_atoms_e": 0.27}]}], "rates": {"°C": [100, 200, 300, 400], "log10_rate_constant_cm3_per_molecule_and_s": {"ωB97M-V": [-19.8, -19.1, -18.7, -18.3], "PW6B95-D3(BJ)": [-20.6, -19.7, -19.1, -18.7], "PBE0-D3(BJ)": [-21.3, -20.3, -19.6, -19.1], "r²SCAN-D4": [-22.0, -20.9, -20.1, -19.5], "range": [2.2, 1.8, 1.4, 1.2]}, "ωB97M-V_log10_chance_per_collision": [-10.2, -9.6, -9.2, -8.8], "ωB97M-V_limited_at_300_°C_by": "a saddle", "ωB97M-V_tunnelling_factor_at_the_highest_saddle": [1.0, 1.0, 1.0, 1.0]}, "run_times": ["search over shapes, conformers and spins, with the learned potential OrbMol-v2, 2 runs (29 to 37 atoms): 90 to 112 s each on 16 vCPUs (Intel Xeon).", "ωB97X-D3(BJ) relaxations and vibrations, and single points in four functionals, in PySCF, 2 runs (29 to 37 atoms): 2,161 to 5,897 s each on 16 vCPUs (AMD EPYC, Intel Xeon).", "search over shapes, conformers and spins, with the learned potential OrbMol-v2, 2 runs (5 to 13 atoms): 13 to 41 s each on 4 vCPUs (AMD EPYC, Intel Xeon).", "ωB97X-D3(BJ) relaxations and vibrations, and single points in four functionals, in PySCF (5 atoms): 66 s on 4 vCPUs (AMD EPYC).", "ωB97X-D3(BJ) relaxations and vibrations, and single points in four functionals, in PySCF (13 atoms): 330 s on 8 vCPUs (AMD EPYC).", "search for a reaction's path, with the learned potential OrbMol-v2, 2 runs (42 atoms): 2,517 to 4,733 s each on 16 vCPUs (AMD EPYC, Intel Xeon).", "ωB97X-D3(BJ) saddle search and vibrations, and single points in four functionals, in PySCF, 2 runs (42 atoms): 10,459 to 29,695 s each on 32 vCPUs (AMD EPYC).", "ωB97X-D3(BJ) relaxation of a complex, its vibrations, and single points in four functionals, in PySCF, 2 runs (42 atoms): 10,457 to 12,592 s each on 32 vCPUs (AMD EPYC)."]}